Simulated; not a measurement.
{"material": "I4₁/a SrWO₄(112) on I4/mmm Ba₂ZrS₄(110)", "family": "junctions of semiconductors and insulators", "design": {"substrate": "Ba2ZrS4", "film": "SrWO4", "fit": 1}, "method": "One abrupt interface between two stoichiometric slabs in vacuum, at 0 K, with the film strained to the substrate. Indices are on the axes of each space group's standard setting. Each crystal was relaxed beforehand in r²SCAN+rVV10 in VASP. The learned potential PET-MAD ranked its faces and endings, and with D3 chose the arrangement, and but for magnetic metals and some other magnets set the film's thinning and inner displacements and each slab's far face, which DFT holds as they are. r²SCAN+rVV10 in our DFT code (PAW, 480 eV, dipole correction) relaxed up to 6 Å on each side of the interface, and the same atoms of each slab alone, for up to three pairs of endings. The values are those of the pair with the highest work of separation less the cost of its two cuts, which is the potential's less what the bare slabs gain in DFT. Band edges are those of the unstrained bulk crystals in HSE06, plus any spin–orbit shift from r²SCAN in VASP, lined up by the atoms' potentials in each slab's middle, and followed to the interface along any field there.", "check_against_measurements": {"summary": "The valence offsets were compared with published measurements on 103 pairs, whatever face was measured, and the conduction offsets on 40, many of them derived from measured gaps. They were 0.91 and 0.93 eV off (root mean square). Half of the valence offsets were within 0.38 eV, but 19 missed by over 1 eV, and the worst by 3.9 eV. Sorted afterwards, those with a face that is said to be made neutral by a partly filled plane, or with a warning of a field, did no better than predicting no change, and those with a gap of over 6 eV were about 1.2 eV off. The work and the dipole are unchecked. About a fifth of the library was added after this comparison: most of its magnets, ordered alloys and semimetals, every crystal of over 24 atoms, and those with Pr, Nd or a noble gas.", "properties": {"valence offset": {"bar": "missed, with a mean error in a change of 0.92 eV, against a bar of 0.35 and 1.76 for predicting no change", "least_change_taken_as_resolved": "0.95 eV"}, "conduction offset": {"bar": "missed, with a mean error in a change of 0.70 eV, against a bar of 0.35 and 1.42 for predicting no change", "least_change_taken_as_resolved": "0.95 eV"}}}, "known_limit": "Our DFT code often warns that a k-mesh, which is shifted off Γ, lacks the crystal's symmetry. For 107 bulk crystals with that warning, the HSE06 gaps were within 0.1 eV of VASP's. Its effect on the slabs is untested.", "warnings": ["Nothing tests how far the two crystals would react in time, or whether this interface could be grown. Other faces, endings or oxygen contents can give very different values."], "caution": "Some of these results are doubtful; see the notes after them.", "substrate": {"formula": "Ba2ZrS4", "space_group": "I4/mmm", "lattice_lengths_A": [4.958, 4.958, 15.764], "face": "(110)", "cells_in_the_ending": 1, "outer_planes_before_relaxing": "S, Ba₂ZrS₂ at 1.8 Å (the cut goes through a plane of S₂, and leaves it partly filled, with S)", "on_the_relaxed_bare_face": "each element's outermost atom lies at a depth of 0.0 Å for S, 1.4 Å for Zr and 1.7 Å for Ba", "hse06_gap_eV": 1.36, "r2scan_rvv10_gap_without_spin_orbit_coupling_eV": 0.9, "spin_orbit_coupling_included": true, "bare_ionisation_energy_eV": 6.16, "bare_electron_affinity_eV": 4.8}, "film": {"formula": "SrWO4", "space_group": "I4_1/a", "lattice_lengths_A": [5.406, 5.406, 11.843], "face": "(112)", "cells_in_the_ending": 1, "outer_planes_before_relaxing": "O, O₂ at 1.0 Å, Sr₂W₂O at 1.7 Å, O at 2.0 Å (the cut goes through a plane of O₂, and leaves it partly filled, with O)", "on_the_relaxed_bare_face": "each element's outermost atom lies at a depth of 0.0 Å for O, 1.7 Å for W and 1.7 Å for Sr", "note": "The lattice lengths are the unstrained crystal's, and the bare levels the strained film's.", "hse06_gap_eV": 5.95, "r2scan_rvv10_gap_without_spin_orbit_coupling_eV": 4.91, "spin_orbit_coupling_included": true, "bare_ionisation_energy_eV": 8.34, "bare_electron_affinity_eV": 2.39}, "fit": "2 cells of SrWO₄(112) on 2 of Ba₂ZrS₄(110), with [11-1] along [1-10], in 110.5 Å² and 242 atoms; the film is strained by +3.1% and −0.5% in the plane and −0.6% along its normal", "values": {"valence_offset_eV": -1.97, "conduction_offset_eV": 2.62, "work_of_separation_J_per_m2": 0.68, "shortest_distance_across_A": 2.55, "interface_dipole_eV": 0.21, "alignment": "straddling (type I), with the lower conduction edge in Ba₂ZrS₄ and the higher valence edge in Ba₂ZrS₄"}, "standard_errors": {}, "definitions": {"valence_offset_eV": "The film's valence edge less the substrate's.", "conduction_offset_eV": "The film's conduction edge less the substrate's.", "work_of_separation_J_per_m2": "The energy to part the interface into two relaxed slabs, with the film still strained.", "shortest_distance_across_A": "The shortest distance between an atom of the substrate and one of the film.", "interface_dipole_eV": "How far joining raises the film's levels against the substrate's, from where a common vacuum level puts them."}, "search": ["the learned potential PET-MAD, with D3's dispersion, relaxed 32 placings, and has a work of separation of 0.70 J/m² for this one", "Ba₂ZrS₄ ends, before relaxing and in one cell of its face, in S, Ba₂ZrS₂ at 1.8 Å (the cut goes through a plane of S₂, and leaves it partly filled, with S)", "SrWO₄ ends, before relaxing and in one cell of its face, in O, O₂ at 1.0 Å, Sr₂W₂O at 1.7 Å, O at 2.0 Å (the cut goes through a plane of O₂, and leaves it partly filled, with O)"], "other_endings": [], "bonding": "shortest distance across 2.55 Å (O–Ba, the film's atom first); contacts within 1.17 times their covalent radii and 0.7 Å of both atoms' shortest: O–Ba 2.7 per nm² at 2.55–2.74 Å, Sr–S 5.4 per nm² at 2.93–3.14 Å, W–Ba 0.9 per nm² at 4.01 Å", "structure": {"cell_A": [[7.012, 0.0, 0.0], [0.0, 15.764, 0.0], [0.0, 0.0, 57.6]], "symbols": "S Ba Ba Zr S S S S Ba Ba Zr S S S S Ba Ba Zr S S S S Ba Ba Zr S S S S Ba Ba Zr S S S S Ba Ba Zr S S S S Ba Ba Zr S S S S Ba Ba Zr S S S S Ba Ba Zr S S S S Ba Ba Zr S S S S Ba Ba Zr S S S S Ba Ba Zr S S S S Ba Ba Zr S S S S Ba Ba Zr S S S O O O O Sr Sr W W O O O O O O O O Sr Sr W W O O O O O O O O Sr Sr W W O O O O O O O O Sr Sr W W O O O O O O O O Sr Sr W W O O O O O O O O Sr Sr W W O O O O O O O O Sr Sr W W O O O O O O O O Sr Sr W W O O O O O O O O Sr Sr W W O O O O O O O O Sr Sr W W O O O O O O O O Sr Sr W W O O O O O O O O Sr Sr W W O O O O", "substrate_atoms": 98, "positions_from_the_learned_potential_A": [[4.85, 0.0, 6.81], [0.1, 5.55, 8.57], [3.61, 2.32, 8.57], [6.75, 15.76, 8.25], [0.23, 2.47, 8.36], [3.74, 5.41, 8.35], [1.92, 15.76, 9.88], [5.44, 15.75, 10.25], [3.58, 5.66, 11.87], [0.07, 2.21, 11.86], [3.46, 15.76, 11.79], [3.53, 2.59, 11.84], [0.02, 5.28, 11.85], [5.26, 0.0, 13.57], [1.75, 0.0, 13.57], [0.0, 5.65, 15.32], [3.51, 2.24, 15.32], [0.0, 0.0, 15.32], [0.0, 2.58, 15.32], [3.51, 5.3, 15.32], [1.75, 0.0, 17.08], [5.26, 0.0, 17.08], [3.51, 5.65, 18.83], [7.01, 2.24, 18.83], [3.51, 0.0, 18.83], [3.51, 2.58, 18.83], [7.01, 5.3, 18.83], [5.26, 0.0, 20.58], [1.75, 0.0, 20.58], [0.0, 5.65, 22.34], [3.51, 2.24, 22.34], [0.0, 0.0, 22.34], [0.0, 2.58, 22.34], [3.51, 5.3, 22.34], [1.75, 0.0, 24.09], [5.26, 0.0, 24.09], [3.54, 5.68, 25.79], [0.0, 2.31, 25.49], [3.53, 0.24, 25.97], [3.62, 2.71, 25.45], [0.13, 5.32, 25.87], [5.44, 0.48, 27.54], [1.77, 0.81, 27.66], [0.38, 5.34, 29.49], [3.75, 2.29, 29.61], [0.14, 15.54, 29.35], [1.82, 0.18, 31.04], [3.49, 5.33, 29.08], [5.27, 15.7, 30.82], [1.35, 7.88, 6.81], [3.61, 13.44, 8.57], [0.1, 10.2, 8.57], [3.24, 7.88, 8.25], [3.73, 10.35, 8.36], [0.23, 13.29, 8.35], [5.43, 7.88, 9.88], [1.93, 7.87, 10.25], [0.07, 13.54, 11.87], [3.57, 10.1, 11.86], [6.96, 7.88, 11.79], [0.03, 10.47, 11.84], [3.52, 13.17, 11.85], [1.75, 7.88, 13.57], [5.26, 7.88, 13.57], [3.51, 13.53, 15.32], [7.01, 10.12, 15.32], [3.51, 7.88, 15.32], [3.51, 10.46, 15.32], [7.01, 13.18, 15.32], [5.26, 7.88, 17.08], [1.75, 7.88, 17.08], [0.0, 13.53, 18.83], [3.51, 10.12, 18.83], [7.01, 7.88, 18.83], [0.0, 10.46, 18.83], [3.51, 13.18, 18.83], [1.75, 7.88, 20.58], [5.26, 7.88, 20.58], [3.51, 13.53, 22.34], [7.01, 10.12, 22.34], [3.51, 7.88, 22.34], [3.51, 10.46, 22.34], [7.01, 13.18, 22.34], [5.26, 7.88, 24.09], [1.75, 7.88, 24.09], [7.0, 13.61, 25.72], [3.61, 10.29, 25.75], [6.97, 7.85, 25.89], [6.88, 10.46, 25.78], [3.48, 13.41, 26.14], [2.03, 8.1, 27.32], [5.64, 7.63, 27.99], [3.55, 13.48, 29.44], [0.11, 10.19, 29.12], [3.37, 7.89, 29.25], [3.87, 10.32, 29.25], [0.31, 13.23, 28.82], [1.53, 7.94, 30.9], [6.48, 8.75, 50.79], [2.66, 8.39, 49.91], [4.83, 14.38, 49.72], [2.2, 13.3, 49.5], [6.78, 13.04, 48.98], [3.09, 10.78, 49.07], [6.7, 9.01, 49.11], [3.21, 14.77, 49.14], [0.66, 10.54, 48.97], [5.09, 9.42, 48.42], [0.34, 7.5, 48.32], [4.6, 12.39, 47.69], [3.24, 7.2, 47.37], [0.53, 12.37, 46.72], [2.72, 10.48, 46.61], [0.1, 9.44, 46.17], [4.62, 8.86, 45.96], [1.14, 14.84, 45.94], [4.63, 12.81, 45.96], [1.12, 10.88, 45.92], [5.64, 14.27, 45.77], [3.02, 13.16, 45.26], [5.26, 11.39, 45.09], [2.51, 8.52, 44.51], [1.2, 11.19, 44.17], [5.46, 8.32, 43.59], [0.71, 14.43, 43.42], [5.05, 13.36, 42.97], [2.57, 12.81, 42.74], [6.08, 10.84, 42.74], [2.56, 8.87, 42.75], [6.1, 14.78, 42.73], [3.61, 10.29, 42.52], [0.94, 9.22, 42.07], [3.2, 7.44, 41.9], [0.45, 12.46, 41.32], [6.14, 7.24, 40.97], [3.4, 12.26, 40.4], [5.66, 10.49, 40.22], [2.99, 9.42, 39.77], [0.51, 8.87, 39.55], [4.02, 14.78, 39.55], [0.49, 12.81, 39.56], [4.04, 10.84, 39.54], [1.54, 14.23, 39.33], [5.89, 13.16, 38.88], [1.14, 11.39, 38.71], [5.4, 8.52, 38.13], [4.08, 11.19, 37.78], [1.33, 8.31, 37.19], [3.55, 14.44, 37.05], [0.91, 13.33, 36.6], [5.44, 12.82, 36.38], [1.92, 10.79, 36.39], [5.44, 8.83, 36.37], [1.93, 14.78, 36.4], [6.45, 10.27, 36.11], [3.83, 9.17, 35.69], [6.06, 7.35, 35.57], [3.31, 12.33, 35.1], [2.02, 7.28, 34.58], [6.28, 12.24, 34.05], [1.46, 10.31, 33.87], [5.88, 9.24, 33.35], [3.42, 8.94, 33.15], [6.91, 14.65, 33.18], [3.36, 12.73, 33.35], [6.86, 10.75, 33.22], [4.37, 14.2, 33.17], [1.77, 13.07, 32.66], [4.03, 11.36, 32.45], [0.0, 11.09, 31.51], [6.48, 0.87, 50.79], [2.66, 0.5, 49.91], [4.83, 6.5, 49.72], [2.2, 5.42, 49.5], [6.78, 5.16, 48.98], [3.09, 2.9, 49.07], [6.7, 1.13, 49.11], [3.21, 6.89, 49.14], [0.66, 2.66, 48.97], [5.09, 1.53, 48.42], [0.34, 15.39, 48.32], [4.6, 4.51, 47.69], [3.24, 15.09, 47.37], [0.53, 4.49, 46.72], [2.72, 2.6, 46.61], [0.1, 1.56, 46.17], [4.62, 0.98, 45.96], [1.14, 6.95, 45.94], [4.63, 4.93, 45.96], [1.12, 3.0, 45.92], [5.64, 6.39, 45.77], [3.02, 5.28, 45.26], [5.26, 3.5, 45.09], [2.51, 0.64, 44.51], [1.2, 3.3, 44.17], [5.46, 0.44, 43.59], [0.71, 6.55, 43.42], [5.05, 5.47, 42.97], [2.57, 4.93, 42.74], [6.08, 2.96, 42.74], [2.56, 0.99, 42.75], [6.1, 6.9, 42.73], [3.61, 2.41, 42.52], [0.94, 1.34, 42.07], [3.2, 15.33, 41.9], [0.45, 4.58, 41.32], [6.14, 15.13, 40.97], [3.4, 4.38, 40.4], [5.66, 2.61, 40.22], [2.99, 1.53, 39.77], [0.51, 0.99, 39.55], [4.02, 6.9, 39.55], [0.49, 4.93, 39.56], [4.04, 2.96, 39.54], [1.54, 6.35, 39.33], [5.89, 5.28, 38.88], [1.14, 3.5, 38.71], [5.4, 0.64, 38.13], [4.08, 3.3, 37.78], [1.32, 0.5, 37.21], [3.58, 6.5, 37.0], [0.97, 5.42, 36.49], [5.47, 4.87, 36.32], [1.98, 2.97, 36.3], [5.5, 1.02, 36.39], [1.97, 6.88, 36.33], [6.51, 2.47, 36.17], [3.9, 1.4, 35.7], [6.09, 15.33, 35.53], [3.44, 4.56, 34.74], [1.99, 15.16, 34.65], [6.32, 4.42, 33.87], [1.57, 2.57, 33.68], [5.99, 1.58, 33.34], [3.56, 0.92, 33.28], [6.89, 6.83, 33.29], [3.39, 4.89, 32.98], [6.99, 3.01, 32.98], [4.39, 6.36, 32.62], [1.72, 5.22, 32.46], [3.94, 3.43, 32.1], [6.98, 3.33, 31.22]], "relaxed_positions_A": [[4.85, 0.0, 6.81], [0.1, 5.55, 8.57], [3.61, 2.32, 8.57], [6.75, 15.76, 8.25], [0.23, 2.47, 8.36], [3.74, 5.41, 8.35], [1.92, 15.76, 9.88], [5.44, 15.75, 10.25], [3.58, 5.66, 11.87], [0.07, 2.21, 11.86], [3.46, 15.76, 11.79], [3.53, 2.59, 11.84], [0.02, 5.28, 11.85], [5.26, 0.0, 13.57], [1.75, 0.0, 13.57], [0.0, 5.65, 15.32], [3.51, 2.24, 15.32], [0.0, 0.0, 15.32], [0.0, 2.58, 15.32], [3.51, 5.3, 15.32], [1.75, 0.0, 17.08], [5.26, 0.0, 17.08], [3.51, 5.65, 18.83], [7.01, 2.24, 18.83], [3.51, 0.0, 18.83], [3.51, 2.58, 18.83], [7.01, 5.3, 18.83], [5.26, 0.0, 20.58], [1.75, 0.0, 20.58], [0.0, 5.65, 22.34], [3.51, 2.24, 22.34], [0.0, 0.0, 22.34], [0.0, 2.58, 22.34], [3.51, 5.3, 22.34], [1.75, 0.0, 24.09], [5.26, 0.0, 24.09], [3.54, 5.68, 25.78], [0.0, 2.3, 25.48], [3.53, 0.23, 25.95], [3.62, 2.71, 25.46], [0.12, 5.31, 25.88], [5.44, 0.48, 27.54], [1.77, 0.77, 27.65], [0.36, 5.33, 29.44], [3.74, 2.29, 29.62], [0.13, 15.54, 29.35], [1.8, 0.2, 31.05], [3.52, 5.33, 29.1], [5.26, 15.7, 30.83], [1.35, 7.88, 6.81], [3.61, 13.44, 8.57], [0.1, 10.2, 8.57], [3.24, 7.88, 8.25], [3.73, 10.35, 8.36], [0.23, 13.29, 8.35], [5.43, 7.88, 9.88], [1.93, 7.87, 10.25], [0.07, 13.54, 11.87], [3.57, 10.1, 11.86], [6.96, 7.88, 11.79], [0.03, 10.47, 11.84], [3.52, 13.17, 11.85], [1.75, 7.88, 13.57], [5.26, 7.88, 13.57], [3.51, 13.53, 15.32], [7.01, 10.12, 15.32], [3.51, 7.88, 15.32], [3.51, 10.46, 15.32], [7.01, 13.18, 15.32], [5.26, 7.88, 17.08], [1.75, 7.88, 17.08], [0.0, 13.53, 18.83], [3.51, 10.12, 18.83], [7.01, 7.88, 18.83], [0.0, 10.46, 18.83], [3.51, 13.18, 18.83], [1.75, 7.88, 20.58], [5.26, 7.88, 20.58], [3.51, 13.53, 22.34], [7.01, 10.12, 22.34], [3.51, 7.88, 22.34], [3.51, 10.46, 22.34], [7.01, 13.18, 22.34], [5.26, 7.88, 24.09], [1.75, 7.88, 24.09], [7.0, 13.61, 25.72], [3.59, 10.27, 25.76], [6.97, 7.86, 25.89], [6.9, 10.47, 25.78], [3.48, 13.4, 26.12], [2.01, 8.04, 27.34], [5.64, 7.67, 27.98], [3.53, 13.5, 29.42], [0.12, 10.19, 29.13], [3.37, 7.88, 29.26], [3.84, 10.33, 29.25], [0.31, 13.23, 28.83], [1.52, 7.93, 30.9], [6.49, 8.75, 50.79], [2.67, 8.38, 49.91], [4.84, 14.38, 49.71], [2.21, 13.3, 49.49], [6.78, 13.04, 48.98], [3.1, 10.78, 49.06], [6.71, 9.01, 49.1], [3.21, 14.77, 49.14], [0.66, 10.54, 48.96], [5.09, 9.41, 48.42], [0.35, 7.5, 48.31], [4.6, 12.39, 47.69], [3.25, 7.2, 47.36], [0.54, 12.37, 46.71], [2.72, 10.48, 46.61], [0.1, 9.44, 46.16], [4.63, 8.86, 45.96], [1.15, 14.83, 45.93], [4.63, 12.81, 45.95], [1.13, 10.88, 45.91], [5.65, 14.27, 45.76], [3.02, 13.16, 45.26], [5.27, 11.38, 45.09], [2.52, 8.52, 44.51], [1.2, 11.18, 44.16], [5.47, 8.32, 43.58], [0.72, 14.43, 43.41], [5.06, 13.35, 42.96], [2.58, 12.81, 42.74], [6.09, 10.84, 42.74], [2.56, 8.87, 42.75], [6.11, 14.78, 42.72], [3.61, 10.29, 42.52], [0.94, 9.22, 42.06], [3.21, 7.44, 41.89], [0.46, 12.46, 41.31], [6.15, 7.24, 40.97], [3.4, 12.26, 40.39], [5.67, 10.49, 40.22], [3.0, 9.41, 39.77], [0.52, 8.87, 39.54], [4.03, 14.78, 39.54], [0.5, 12.81, 39.56], [4.05, 10.84, 39.53], [1.55, 14.23, 39.33], [5.89, 13.16, 38.87], [1.14, 11.38, 38.7], [5.41, 8.52, 38.12], [4.09, 11.18, 37.77], [1.33, 8.31, 37.19], [3.56, 14.45, 37.05], [0.91, 13.34, 36.61], [5.44, 12.82, 36.37], [1.92, 10.78, 36.39], [5.44, 8.83, 36.36], [1.93, 14.78, 36.39], [6.45, 10.27, 36.1], [3.82, 9.17, 35.69], [6.07, 7.35, 35.56], [3.3, 12.34, 35.11], [2.02, 7.27, 34.58], [6.29, 12.24, 34.06], [1.45, 10.31, 33.86], [5.86, 9.24, 33.38], [3.41, 8.94, 33.16], [6.92, 14.65, 33.17], [3.37, 12.74, 33.36], [6.85, 10.76, 33.22], [4.38, 14.2, 33.18], [1.78, 13.07, 32.65], [4.05, 11.36, 32.47], [-0.01, 11.08, 31.52], [6.49, 0.87, 50.79], [2.67, 0.5, 49.91], [4.84, 6.5, 49.71], [2.21, 5.41, 49.49], [6.78, 5.16, 48.98], [3.1, 2.9, 49.06], [6.71, 1.12, 49.1], [3.21, 6.89, 49.14], [0.66, 2.66, 48.96], [5.09, 1.53, 48.42], [0.35, 15.38, 48.31], [4.6, 4.5, 47.69], [3.25, 15.08, 47.36], [0.54, 4.49, 46.71], [2.72, 2.6, 46.61], [0.1, 1.56, 46.16], [4.63, 0.98, 45.96], [1.15, 6.95, 45.93], [4.63, 4.93, 45.95], [1.13, 3.0, 45.91], [5.65, 6.39, 45.76], [3.02, 5.28, 45.26], [5.27, 3.5, 45.09], [2.52, 0.64, 44.51], [1.2, 3.3, 44.16], [5.47, 0.44, 43.58], [0.72, 6.55, 43.41], [5.06, 5.47, 42.96], [2.58, 4.93, 42.74], [6.09, 2.96, 42.74], [2.56, 0.99, 42.75], [6.11, 6.9, 42.72], [3.61, 2.41, 42.52], [0.94, 1.33, 42.06], [3.21, 15.32, 41.89], [0.46, 4.58, 41.31], [6.15, 15.12, 40.97], [3.4, 4.38, 40.39], [5.67, 2.61, 40.22], [3.0, 1.53, 39.77], [0.52, 0.98, 39.54], [4.03, 6.9, 39.54], [0.5, 4.93, 39.56], [4.05, 2.95, 39.53], [1.55, 6.35, 39.33], [5.89, 5.28, 38.87], [1.14, 3.5, 38.7], [5.41, 0.64, 38.12], [4.09, 3.3, 37.77], [1.31, 0.5, 37.21], [3.58, 6.51, 37.0], [0.97, 5.42, 36.5], [5.47, 4.87, 36.31], [1.98, 2.98, 36.28], [5.51, 1.02, 36.38], [1.97, 6.89, 36.33], [6.52, 2.48, 36.17], [3.9, 1.39, 35.7], [6.11, 15.34, 35.52], [3.44, 4.55, 34.75], [2.0, 15.15, 34.65], [6.32, 4.42, 33.87], [1.57, 2.57, 33.67], [5.99, 1.59, 33.33], [3.56, 0.93, 33.27], [6.89, 6.83, 33.28], [3.39, 4.89, 32.99], [7.0, 3.02, 32.97], [4.38, 6.36, 32.64], [1.72, 5.2, 32.49], [3.95, 3.43, 32.1], [6.99, 3.34, 31.2]], "largest_force_eV_per_A": 0.073}, "notes_on_the_results": {"warnings": ["Ba₂ZrS₄'s bare levels, and so the dipole, are those of its partly filled plane, and may be far from a real surface's. So may the line-up, where the crystals hardly bond.", "SrWO₄'s bare levels, and so the dipole, are those of its partly filled plane, and may be far from a real surface's. So may the line-up, where the crystals hardly bond.", "The joined cell has rearranged, moving an atom of S in Ba₂ZrS₄ by 3.4 Å, and another search could end elsewhere."]}, "run_times": ["structure search with the learned potential PET-MAD and D3 (242 atoms): 850 s on 16 vCPUs (AMD EPYC).", "r²SCAN+rVV10 potentials and edges of a bulk crystal in our DFT code, 2 runs (7 to 12 atoms): 6 to 7 s each on 16 vCPUs (AMD EPYC).", "HSE06 band edges of a bulk crystal in our DFT code, 2 runs (7 to 12 atoms): 10 to 15 s each on 16 vCPUs (AMD EPYC, Intel Xeon).", "r²SCAN+rVV10 relaxation of a slab in our DFT code, 3 runs (98 to 242 atoms): 189 to 382 s each on 16 vCPUs (AMD EPYC, Intel Xeon).", "r²SCAN+rVV10 single point of a slab in our DFT code (242 atoms): 186 s on 60 vCPUs (AMD EPYC).", "r²SCAN+rVV10 single point of a slab in our DFT code, 2 runs (98 to 144 atoms): 84 to 100 s each on 16 vCPUs (AMD EPYC)."]}